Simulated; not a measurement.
{"series": "Adsorption of SiCl4 on monoclinic ZrO₂(001)", "what_changes": "how the surface is ended", "about": "These values are gathered from the members' own records, and the series may have further members that aren't given here. A pair of members is compared in the methods that have both. The methods disagree on it if two put it in opposite orders, each by more than any stated margin, and it's otherwise too close to tell if one is within that margin. Signs are counted likewise. A percentage is null where the mean size is within the margin. Agreement between methods doesn't show that they're right.", "quantities": [{"quantity": "adsorption energy, in eV", "methods_and_checks": ["Plane-wave PAW DFT, with one adsorbate in a periodic slab's cell. A learned potential proposed the poses, r²SCAN+rVV10 relaxed the best, and the other functionals took its lowest structure, which they relaxed again on metals and left as it was elsewhere, so another form may be lower in them. Each value is for the lowest structure found in which the adsorbate stays whole, counted from the clean slab and the free adsorbate, and is negative for binding. A member that reacted in every start, or in effect in its lowest structure, is missing. Reactions weren't searched for and no barrier was calculated, so a member with no remark on a lower product may be only metastable too. Members can also differ in their cell, as each one's coverage shows, and unlike surfaces in their slab's thickness and in how fully they're ended."], "members": [{"member": "bare monoclinic ZrO₂(001)", "note": "0.9 per nm²; Cl bonded to the surface's Zr at 2.61 Å; counted from a metastable form of the clean slab; the search also met a lower product of a reaction, at -3.45 eV in r²SCAN+rVV10; its class is unchecked against measurements", "r²SCAN+rVV10": -1.96, "rev-vdW-DF2": -1.54, "RPBE-D3": -1.02, "HSE06-D3": -2.3, "ωB97M-V": -2.15}, {"member": "fluorinated monoclinic ZrO₂(001), with 7.5 bridging F per nm²", "note": "0.9 per nm²; Cl bonded to the surface's Zr at 3.04 Å; the search also met a lower product of a reaction, at -1.58 eV in r²SCAN+rVV10; its class is unchecked against measurements", "r²SCAN+rVV10": -0.55, "rev-vdW-DF2": -0.42, "RPBE-D3": -0.4, "HSE06-D3": -0.69, "ωB97M-V": -0.59}, {"member": "hydroxylated monoclinic ZrO₂(001), with 7.5 bridging OH per nm²", "note": "0.9 per nm²; Si bonded to the surface's O at 1.64 Å, hydrogen-bonded; its class is unchecked against measurements", "r²SCAN+rVV10": -1.65, "rev-vdW-DF2": -1.34, "RPBE-D3": -1.04, "HSE06-D3": -1.85, "ωB97M-V": -1.79}], "agreement": {"margin": 0.05, "all methods": {"on_each_member's_sign": {"agree": 3, "disagree": 0}, "on_each_pair's_order": {"agree": 2, "disagree": 0, "too_close_to_tell": 1}}, "rev-vdW-DF2 against r²SCAN+rVV10": {"on_each_member's_sign": {"agree": 3, "disagree": 0}, "on_each_pair's_order": {"agree": 3, "disagree": 0}, "mean_difference": 0.287, "mean_absolute_difference_as_percent_of_the_mean_size": 20.7, "mean_absolute_difference_in_changes_between_members_as_percent_of_their_mean_size": 20.6}, "RPBE-D3 against r²SCAN+rVV10": {"on_each_member's_sign": {"agree": 3, "disagree": 0}, "on_each_pair's_order": {"agree": 2, "disagree": 0, "too_close_to_tell": 1}, "mean_difference": 0.567, "mean_absolute_difference_as_percent_of_the_mean_size": 40.9, "mean_absolute_difference_in_changes_between_members_as_percent_of_their_mean_size": 56.0}, "HSE06-D3 against r²SCAN+rVV10": {"on_each_member's_sign": {"agree": 3, "disagree": 0}, "on_each_pair's_order": {"agree": 3, "disagree": 0}, "mean_difference": -0.227, "mean_absolute_difference_as_percent_of_the_mean_size": 16.3, "mean_absolute_difference_in_changes_between_members_as_percent_of_their_mean_size": 14.2}, "ωB97M-V against r²SCAN+rVV10": {"on_each_member's_sign": {"agree": 3, "disagree": 0}, "on_each_pair's_order": {"agree": 3, "disagree": 0}, "mean_difference": -0.123, "mean_absolute_difference_as_percent_of_the_mean_size": 8.9, "mean_absolute_difference_in_changes_between_members_as_percent_of_their_mean_size": 10.6}}}]}